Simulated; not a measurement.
{"formula": "Ir2In9", "space_group": "P2_1/c", "property": "orbital make-up of the electronic states", "method": {"name": "r²SCAN, with Löwdin's projections of the states", "program": "our DFT code", "known_error": "In our tests on 61 crystals, our DFT code and VASP agreed within 0.05 eV on a centre and 1 point on a share nine times in ten, but another choice of orbitals often changes a share by 10 to 60% of itself, and typically moves a centre by 0.1 eV, or by 0.3 for an early metal's d and 0.7 for a metal's p."}, "notes": ["Our DFT code projects the states on free atoms' orbitals, made orthogonal by Löwdin's method, and our own script averages over energy, so counts and shares are approximate.", "A shell's centre is the mean energy of the middle 80% of its filled states, over all its element's atoms, and its marks are the means around their 10% and 90% points. Its count includes its share of the bonds, so a formally empty shell has one too.", "Energies are from the Fermi level, and states are counted down to −12 eV, or −17 for In 5s and In 5p. A shell may have gaps between its marks, so its centre is a mean and needn't be a level. Weight in a distant band can pull a mark far out, and the centre too.", "Densities of states are of both spins, and are converged to about 5%, except beside narrow peaks and in dips. Those at the Fermi level are averaged over about 0.1 eV, so beside a steep edge they take in its tail.", "The rest of the states lies in shells that aren't named, such as most elements' outer s, or in no orbital, as between the atoms. Most metals' empty p shells aren't projected on, so their neighbours' counts and shares take in part of that weight.", "These states are calculated without spin–orbit coupling, which would split In 5p and Ir 5d."], "structure": {"cell": {"a": 7.029, "b": 7.041, "c": 9.765, "beta": 93.33}, "sites": [["Ir", "4e", 0.2614, 0.1233, 0.8335], ["In", "2a", 0, 0, 0], ["In", "4e", 0.0932, 0.7121, 0.2294], ["In", "4e", 0.2079, 0.1121, 0.546], ["In", "4e", 0.3942, 0.6951, 0.497], ["In", "4e", 0.4051, 0.0237, 0.2701]], "relaxed_in": "r²SCAN", "starting_structure": "a guess, made by putting other elements into another crystal's structure, and relaxing or resizing it with learned potentials"}, "values": {"filled_shells": {"Ir 5d": {"electrons_per_atom": 8.1, "centre_eV": -2.93, "lower_mark_eV": -4.7, "upper_mark_eV": -1.4}, "In 5s": {"electrons_per_atom": 1.1, "centre_eV": -5.6, "lower_mark_eV": -9.2, "upper_mark_eV": -1.7}, "In 5p": {"electrons_per_atom": 1.9, "centre_eV": -3.86, "lower_mark_eV": -8.3, "upper_mark_eV": -0.8}}, "states_at_the_fermi_level_per_eV_per_atom": 0.26, "mean_states_per_eV_per_atom_in_ranges_from_the_fermi_level": {"−1.5 to 0 eV": 0.41, "−0.3 to 0 eV": 0.27, "0 to 0.3 eV": 0.24, "0 to 1.5 eV": 0.36}, "shares_at_the_fermi_level_percent": {"In 5p": 58, "In 5s": 19, "Ir 5d": 18, "the rest": 5}, "states_at_the_fermi_level_per_eV_per_atom_of_its_element": {"Ir 5d": 0.26, "In 5s": 0.062, "In 5p": 0.19}}, "ground_state": {"method": "r²SCAN", "program": "our DFT code", "energy_above_hull_meV_per_atom": 0, "magnetic_order": "none"}, "notes_on_the_results": {"notes": ["Within 1.5 eV of the Fermi level the density of states, per eV and atom and averaged over about 0.1 eV, is highest (0.71) at −1.45 eV. Within 1.5 eV of the Fermi level it is lowest (0.24) at +0.20 eV."]}, "run_times": {"this_property": ["Our DFT code, r²SCAN single point with density of states (22 atoms, 100 k-points, 700-point k-mesh for the density of states): 2.2 min on 16 vCPUs (Intel Xeon)."]}}